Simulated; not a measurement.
{"formula": "Cu4Al", "space_group": "P2_1/m", "property": "orbital make-up of the electronic states", "method": {"name": "r²SCAN, with Löwdin's projections of the states", "program": "our DFT code", "known_error": "In our tests on 61 crystals, our DFT code and VASP agreed within 0.05 eV on a centre and 1 point on a share nine times in ten, but another choice of orbitals often changes a share by 10 to 60% of itself, and typically moves a centre by 0.1 eV, or by 0.3 for an early metal's d and 0.7 for a metal's p."}, "notes": ["Our DFT code projects the states on free atoms' orbitals, made orthogonal by Löwdin's method, and our own script averages over energy, so counts and shares are approximate.", "A shell's centre is the mean energy of the middle 80% of its filled states, over all its element's atoms, and its marks are the means around their 10% and 90% points. Its count includes its share of the bonds, so a formally empty shell has one too.", "Energies are from the Fermi level, and states are counted down to −12 eV, or −17 for Al 3p. A shell may have gaps between its marks, so its centre is a mean and needn't be a level. Weight in a distant band can pull a mark far out, and the centre too.", "Densities of states are of both spins, and are converged to about 5%, except beside narrow peaks and in dips. Those at the Fermi level are averaged over about 0.1 eV, so beside a steep edge they take in its tail."], "caution": "Some of these results are doubtful; see the notes after them.", "structure": {"cell": {"a": 4.434, "b": 4.19, "c": 6.798, "beta": 109.36}, "sites": [["Cu", "2e", 0.0351, 0.25, 0.4019], ["Cu", "2e", 0.2291, 0.25, 0.7989], ["Cu", "2e", 0.6336, 0.25, 0.6018], ["Cu", "2e", 0.8344, 0.25, 1.0007], ["Al", "2e", 0.4353, 0.25, 0.2025]], "relaxed_in": "r²SCAN", "starting_structure": "a guess, made by putting other elements into another crystal's structure, and relaxing or resizing it with learned potentials"}, "values": {"filled_shells": {"Cu 3d": {"electrons_per_atom": 9.8, "centre_eV": -3.42, "lower_mark_eV": -4.9, "upper_mark_eV": -2.2}, "Al 3p": {"electrons_per_atom": 2.9, "centre_eV": -4.05, "lower_mark_eV": -7.5, "upper_mark_eV": -0.7}}, "states_at_the_fermi_level_per_eV_per_atom": 0.28, "mean_states_per_eV_per_atom_in_ranges_from_the_fermi_level": {"−1.5 to 0 eV": 0.33, "−0.3 to 0 eV": 0.28, "0 to 0.3 eV": 0.29, "0 to 1.5 eV": 0.25}, "shares_at_the_fermi_level_percent": {"Al 3p": 30, "Cu 3d": 26, "the rest": 44}, "states_at_the_fermi_level_per_eV_per_atom_of_its_element": {"Cu 3d": 0.09, "Al 3p": 0.42}}, "ground_state": {"method": "r²SCAN", "program": "our DFT code", "energy_above_hull_meV_per_atom": 1, "magnetic_order": "none"}, "notes_on_the_results": {"notes": ["Within 1.5 eV of the Fermi level the density of states, per eV and atom and averaged over about 0.1 eV, is highest (0.46) at the lower end of that range. Within 1.5 eV of the Fermi level it is lowest (0.20) at the upper end of that range.", "The rest of the states lies in shells that aren't named, such as most elements' outer s, or in no orbital, as between the atoms. At the Fermi level it is so large that the named shells are a poor description. Most metals' empty p shells aren't projected on, so their neighbours' counts and shares take in part of that weight."]}, "run_times": {"this_property": ["Our DFT code, r²SCAN single point with density of states (10 atoms, 486 k-points, 2,560-point k-mesh for the density of states): 36 s on 16 vCPUs (AMD EPYC)."]}}